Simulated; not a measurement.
{"material": "Pm-3m MgAg(110) on P6₃/m Si₃N₄(10-10)", "family": "metals on semiconductors and insulators", "design": {"substrate": "Si3N4", "film": "MgAg", "fit": 1}, "method": "One abrupt interface between two stoichiometric slabs in vacuum, at 0 K, with the film strained to the substrate. Indices are on the axes of each space group's standard setting. Each crystal was relaxed beforehand in r²SCAN+rVV10 in VASP. The learned potential PET-MAD ranked its faces and endings, and with D3 chose the arrangement, and but for magnetic metals and some other magnets set the film's thinning and inner displacements and each slab's far face, which DFT holds as they are. r²SCAN+rVV10 in our DFT code (PAW, 480 eV, dipole correction) relaxed up to 6 Å on each side of the interface, and the same atoms of each slab alone, for up to three pairs of endings. The values are those of the pair with the highest work of separation less the cost of its two cuts, which is the potential's less what the bare slabs gain in DFT. Band edges are those of the unstrained bulk crystals in HSE06, plus any spin–orbit shift from r²SCAN in VASP, lined up by the atoms' potentials in each slab's middle, and followed to the interface along any field there.", "check_against_measurements": {"summary": "The barriers were compared with published measurements on 249 pairs, whatever face was measured and with a pair's two barriers related by its measured gap, and were 0.45 eV off for electrons and 0.53 for holes (root mean square), with the largest misses on wide gaps. Their differences between two substrates under one metal beat predicting none, though for electrons only narrowly without the gaps of over 5 eV, but those between two metals on one substrate didn't: they were 0.44 eV off against 0.38, though 70% of those measured at 0.2 eV or more had the right sign. The works were compared with those of 62 pairs, mostly from liquid drops on ceramics or glass and then raised by 28% (the median by which the solid metals' calculated surface energies exceed their liquids' measured surface tensions), and were 0.76 J/m² too high on average, most of all on nitrides, SiC and diamond, and their differences were worse than predicting none (1.04 against 0.54 J/m²). The dipole is unchecked. Where two metals' barriers were calculated to differ by 0.65 eV or more, the measured difference was typically a third of that, so a ranking of metals is the calculation's, and may not hold in real contacts. The 25 electron barriers that were calculated at 0.6 eV or less, with 1.5 eV or more for holes, were 0.5 eV too low on average. About a fifth of the library was added after this comparison: most of its magnets, ordered alloys and semimetals, every crystal of over 24 atoms, and those with Pr, Nd or a noble gas. Eleven electron barriers with those metals, seven of them Cr's, were then 0.77 eV off, or 0.43 without Cr on BN, which was 2.2 eV too low. Three more were stopped unfinished.", "properties": {"electron barrier": {"bar": "missed, with an error in a change of substrate of 0.63 eV, against a bar of 0.40 and 1.31 for predicting no change", "least_change_taken_as_resolved": "0.65 eV"}, "hole barrier": {"bar": "missed, with an error in a change of substrate of 0.80 eV, against a bar of 0.40 and 1.71 for predicting no change", "least_change_taken_as_resolved": "0.8 eV"}}, "failed": {"a barrier's change between two metals on one substrate": "an error of 0.44 eV, against a bar of 0.40 and 0.38 for predicting no change", "work of separation": "an error in a change of 1.04 J/m², against a bar of 0.45 and 0.54 for predicting no change"}}, "known_limit": "Against measurements of liquid metals on crystals with a gap, this method's works of separation did worse than predicting no change. They are those of ideal, clean faces, and can be many times the measured ones, above all on diamond, SiC and nitrides.", "warnings": ["Nothing tests how far the two crystals would react in time, or whether this interface could be grown. Other faces, endings or oxygen contents can give very different values."], "caution": "Some of these results are doubtful; see the notes after them.", "substrate": {"formula": "Si3N4", "space_group": "P6_3/m", "lattice_lengths_A": [7.597, 7.597, 2.903], "face": "(10-10)", "cells_in_the_ending": 1, "outer_planes_before_relaxing": "Si, N₃ at 0.6 Å, Si at 1.1 Å, Si at 1.5 Å", "on_the_relaxed_bare_face": "each element's outermost atom lies at a depth of 0.0 Å for N and 0.1 Å for Si", "hse06_gap_eV": 5.79, "r2scan_rvv10_gap_without_spin_orbit_coupling_eV": 4.97, "spin_orbit_coupling_included": false, "bare_ionisation_energy_eV": 7.49, "bare_electron_affinity_eV": 1.7}, "film": {"formula": "MgAg", "space_group": "Pm-3m", "lattice_lengths_A": [3.286, 3.286, 3.286], "face": "(110)", "cells_in_the_ending": 1, "outer_planes_before_relaxing": "MgAg, MgAg at 2.3 Å", "on_the_relaxed_bare_face": "each element's outermost atom lies at a depth of 0.0 Å for Mg and 0.2 Å for Ag", "note": "The lattice lengths are the unstrained crystal's, and the bare levels the strained film's.", "bare_work_function_eV": 4.11}, "fit": "7 cells of MgAg(110) on 5 of Si₃N₄(10-10), with [1-12] along [1-213], in 110.3 Å² and 280 atoms; the film is strained by +2.6% and +0.5% in the plane and −1.1% along its normal", "values": {"electron_barrier_eV": 3.89, "hole_barrier_eV": 1.9, "work_of_separation_J_per_m2": 1.99, "shortest_distance_across_A": 1.99, "interface_dipole_eV": -1.48}, "standard_errors": {}, "definitions": {"electron_barrier_eV": "The substrate's conduction edge less the Fermi level.", "hole_barrier_eV": "The Fermi level less the substrate's valence edge.", "work_of_separation_J_per_m2": "The energy to part the interface into two relaxed slabs, with the film still strained.", "shortest_distance_across_A": "The shortest distance between an atom of the substrate and one of the film.", "interface_dipole_eV": "How far joining raises the film's levels against the substrate's, from where a common vacuum level puts them."}, "search": ["the learned potential PET-MAD, with D3's dispersion, relaxed 32 placings, and has a work of separation of 2.14 J/m² for this one", "Si₃N₄ ends, before relaxing and in one cell of its face, in Si, N₃ at 0.6 Å, Si at 1.1 Å, Si at 1.5 Å", "MgAg ends, before relaxing and in one cell of its face, in MgAg, MgAg at 2.3 Å"], "other_endings": [], "bonding": "shortest distance across 1.99 Å (Mg–N, the film's atom first); contacts within 1.17 times their covalent radii and 0.7 Å of both atoms' shortest: Mg–N 7.3 per nm² at 1.99–2.40 Å, Ag–Si 3.6 per nm² at 2.53–2.68 Å, Mg–Si 4.5 per nm² at 2.54–2.85 Å", "structure": {"cell_A": [[2.903, 7.597, 0.0], [-11.611, 7.597, 0.0], [0.0, 0.0, 43.2]], "symbols": "Si N N N Si Si N N Si Si N N N Si Si N N N Si Si N N Si Si N N N Si Si N N N Si Si N N Si Si N N N Si Si N N N Si Si N N Si Si N N N Si Si N N N Si Si N N Si Si N N N Si Si N N N Si Si N N Si Si N N N Si Si N N N Si Si N N Si Si N N N Si Si N N N Si Si N N Si Si N N N Si Si N N N Si Si N N Si Si N N N Si Si N N N Si Si N N Si Si N N N Si Si N N N Si Si N N Si Si N N N Si Si N N N Si Si N N Si Si N N N Si Si N N N Si Si N N Si Si N N N Si Si N N N Si Si N N Si Si N N N Si Si N N N Si Si N N Si Si N N N Si Mg Ag Mg Ag Mg Ag Mg Ag Mg Ag Mg Ag Mg Ag Mg Ag Mg Ag Mg Ag Mg Ag Mg Ag Mg Ag Mg Ag Mg Ag Mg Ag Mg Ag Mg Ag Mg Ag Mg Ag Mg Ag Mg Ag Mg Ag Mg Ag Mg Ag Mg Ag Mg Ag Mg Ag Mg Ag Mg Ag Mg Ag Mg Ag Mg Ag Mg Ag Mg Ag", "substrate_atoms": 210, "positions_from_the_learned_potential_A": [[-10.89, 7.37, 7.18], [-6.53, 11.39, 7.0], [-9.44, 6.57, 7.12], [-7.98, 8.99, 7.3], [-6.53, 9.93, 7.7], [-6.53, 12.61, 8.07], [-7.98, 12.87, 9.03], [-6.53, 9.95, 9.46], [-7.98, 10.01, 10.4], [-7.98, 13.0, 10.76], [-9.44, 6.23, 11.2], [-7.98, 8.61, 11.42], [-7.98, 11.4, 11.43], [-6.53, 7.81, 11.91], [-7.98, 11.18, 13.15], [-9.43, 7.6, 13.63], [-6.53, 10.37, 13.65], [-7.98, 12.77, 13.85], [-6.53, 13.6, 14.3], [-6.53, 8.97, 14.67], [-7.98, 9.0, 15.62], [-9.43, 6.19, 16.02], [-7.98, 13.82, 16.97], [-7.98, 9.19, 17.34], [-6.53, 10.03, 17.79], [-7.98, 12.42, 17.99], [-7.98, 7.6, 18.01], [-6.53, 11.61, 18.49], [-10.89, 7.38, 19.73], [-6.53, 11.42, 20.21], [-9.44, 6.58, 20.26], [-7.98, 8.98, 20.38], [-6.53, 9.81, 20.83], [-6.54, 12.78, 21.28], [-7.98, 12.81, 22.27], [-6.53, 9.99, 22.54], [-7.97, 9.96, 23.47], [-7.98, 12.73, 24.02], [-6.52, 13.59, 24.52], [-8.0, 8.41, 24.29], [-8.0, 11.17, 24.66], [-6.54, 7.71, 24.92], [-7.98, 7.37, 7.18], [-3.63, 11.39, 7.0], [-6.53, 6.57, 7.12], [-5.08, 8.99, 7.3], [-3.63, 9.93, 7.7], [-6.53, 5.01, 8.07], [-7.98, 5.27, 9.03], [-3.63, 9.95, 9.46], [-5.08, 10.01, 10.4], [-7.98, 5.4, 10.76], [-6.53, 6.23, 11.2], [-5.08, 8.61, 11.42], [-5.08, 11.4, 11.43], [-3.63, 7.81, 11.91], [-5.08, 11.18, 13.15], [-6.53, 7.6, 13.63], [-3.63, 10.37, 13.65], [-5.08, 12.77, 13.85], [-6.53, 6.0, 14.3], [-3.63, 8.97, 14.67], [-5.08, 9.0, 15.62], [-6.53, 6.19, 16.02], [-7.98, 6.22, 16.97], [-5.08, 9.19, 17.34], [-3.63, 10.03, 17.79], [-5.08, 12.42, 17.99], [-5.08, 7.6, 18.01], [-3.63, 11.61, 18.49], [-7.98, 7.38, 19.73], [-3.63, 11.41, 20.21], [-6.53, 6.58, 20.25], [-5.07, 8.98, 20.4], [-3.62, 9.81, 20.85], [-6.54, 5.18, 21.27], [-5.08, 12.81, 22.23], [-3.61, 9.98, 22.57], [-5.09, 9.96, 23.49], [-5.08, 12.76, 23.97], [-6.54, 6.02, 24.51], [-5.09, 8.4, 24.27], [-5.09, 11.21, 24.61], [-3.63, 7.68, 24.86], [-5.08, 7.37, 7.18], [-3.63, 3.79, 7.0], [-3.63, 6.57, 7.12], [-2.18, 8.99, 7.3], [-0.73, 9.93, 7.7], [-3.63, 5.01, 8.07], [-5.08, 5.27, 9.03], [-0.73, 9.95, 9.46], [-2.18, 10.01, 10.4], [-5.08, 5.4, 10.76], [-3.63, 6.23, 11.2], [-2.18, 8.61, 11.42], [-5.08, 3.8, 11.43], [-0.73, 7.81, 11.91], [-5.08, 3.58, 13.15], [-3.63, 7.6, 13.63], [-3.63, 2.78, 13.65], [-5.08, 5.17, 13.85], [-3.63, 6.0, 14.3], [-0.73, 8.97, 14.67], [-2.18, 9.0, 15.62], [-3.63, 6.19, 16.02], [-5.08, 6.22, 16.97], [-2.18, 9.19, 17.34], [-3.63, 2.43, 17.79], [-5.08, 4.82, 17.99], [-2.18, 7.6, 18.01], [-3.63, 4.01, 18.49], [-5.08, 7.38, 19.73], [-3.63, 3.8, 20.21], [-3.63, 6.58, 20.24], [-2.17, 8.97, 20.41], [-0.72, 9.8, 20.87], [-3.63, 5.18, 21.26], [-5.08, 5.2, 22.23], [-3.61, 2.37, 22.59], [-2.17, 9.96, 23.53], [-5.1, 5.18, 23.96], [-3.62, 5.97, 24.51], [-2.16, 8.4, 24.31], [-5.1, 3.62, 24.7], [-0.74, 7.65, 24.94], [0.72, 7.37, 7.18], [-9.43, 11.39, 7.0], [2.18, 6.57, 7.12], [-10.89, 8.99, 7.3], [-9.43, 9.93, 7.7], [-9.43, 12.61, 8.07], [0.73, 5.27, 9.03], [-9.43, 9.95, 9.46], [0.73, 2.41, 10.4], [0.72, 5.4, 10.76], [2.18, 6.23, 11.2], [-10.89, 8.61, 11.42], [0.73, 3.8, 11.43], [-9.43, 7.81, 11.91], [0.73, 3.58, 13.15], [2.18, 7.6, 13.63], [-9.43, 10.37, 13.65], [0.73, 5.17, 13.85], [2.18, 6.0, 14.3], [-9.43, 8.97, 14.67], [-10.89, 9.0, 15.62], [2.18, 6.19, 16.02], [0.73, 6.22, 16.97], [-10.89, 9.19, 17.34], [-9.43, 10.03, 17.79], [0.73, 4.82, 17.99], [-10.89, 7.6, 18.01], [-9.43, 11.61, 18.49], [0.73, 7.38, 19.73], [-9.43, 11.41, 20.2], [2.18, 6.58, 20.26], [-10.89, 8.98, 20.4], [-9.43, 9.81, 20.82], [-9.42, 12.77, 21.28], [0.74, 5.18, 22.24], [-9.42, 10.01, 22.53], [0.71, 2.37, 23.43], [0.72, 5.12, 23.98], [2.16, 5.97, 24.6], [-10.9, 8.36, 24.1], [0.76, 3.56, 24.65], [-9.48, 7.68, 24.78], [-2.18, 7.37, 7.18], [-0.72, 3.79, 7.0], [-0.73, 6.57, 7.12], [0.73, 8.99, 7.3], [-0.73, 2.33, 7.7], [-0.73, 5.01, 8.07], [-2.18, 5.27, 9.03], [-0.73, 2.35, 9.46], [-2.18, 2.41, 10.4], [-2.18, 5.4, 10.76], [-0.73, 6.23, 11.2], [0.73, 8.61, 11.42], [-2.18, 3.8, 11.43], [2.18, 7.81, 11.91], [-2.18, 3.58, 13.15], [-0.73, 7.6, 13.63], [-0.73, 2.78, 13.65], [-2.18, 5.17, 13.85], [-0.73, 6.0, 14.3], [-0.73, 1.38, 14.67], [0.73, 9.0, 15.62], [-0.73, 6.19, 16.02], [-2.18, 6.22, 16.97], [-2.18, 1.59, 17.34], [-0.73, 2.43, 17.79], [-2.18, 4.82, 17.99], [0.73, 7.6, 18.01], [-0.73, 4.01, 18.49], [-2.18, 7.38, 19.73], [-0.72, 3.81, 20.2], [-0.72, 6.58, 20.25], [0.72, 8.97, 20.4], [-0.74, 2.21, 20.84], [-0.72, 5.18, 21.26], [-2.18, 5.21, 22.2], [-0.76, 2.4, 22.55], [-2.17, 2.41, 23.56], [-2.15, 5.19, 23.92], [-0.7, 6.03, 24.4], [0.75, 8.49, 24.51], [-2.16, 3.67, 24.66], [2.25, 7.69, 24.87], [-4.58, 11.01, 36.2], [-6.45, 8.84, 36.0], [-6.86, 10.46, 33.82], [-4.17, 9.38, 33.89], [-4.59, 11.01, 31.59], [-6.45, 8.84, 31.59], [-6.91, 10.45, 29.4], [-4.24, 9.6, 29.23], [-3.86, 10.99, 26.15], [-6.51, 8.71, 27.27], [0.81, 8.84, 36.2], [-1.06, 6.67, 36.0], [-1.47, 8.29, 33.82], [1.22, 7.21, 33.89], [0.81, 8.84, 31.59], [-1.06, 6.66, 31.59], [-1.45, 8.24, 29.52], [1.31, 7.26, 29.32], [0.87, 8.88, 26.95], [-0.98, 6.73, 27.3], [-3.75, 7.75, 36.2], [-5.62, 5.58, 36.0], [-6.04, 7.21, 33.82], [-3.34, 6.12, 33.89], [-3.76, 7.75, 31.59], [-5.62, 5.58, 31.59], [-6.07, 7.22, 29.51], [-3.15, 5.85, 29.18], [-3.81, 7.71, 27.44], [-5.8, 5.83, 27.29], [1.64, 5.58, 36.2], [-0.23, 3.41, 36.0], [-0.64, 5.04, 33.82], [-9.56, 11.55, 33.89], [1.64, 5.58, 31.59], [-0.23, 3.41, 31.59], [-0.47, 4.99, 29.34], [-9.47, 11.4, 28.73], [1.81, 5.85, 26.93], [-0.38, 3.65, 26.94], [-2.92, 4.49, 36.2], [-1.89, 9.92, 36.0], [-5.21, 3.95, 33.82], [-2.51, 2.87, 33.89], [-2.93, 4.49, 31.59], [-1.89, 9.92, 31.59], [-5.19, 3.96, 29.24], [-2.51, 3.0, 29.01], [-3.51, 4.14, 26.1], [-1.81, 9.58, 27.34], [-9.14, 9.92, 36.2], [-11.01, 7.75, 36.0], [0.18, 1.78, 33.82], [-8.73, 8.29, 33.89], [-9.15, 9.92, 31.59], [-11.01, 7.75, 31.59], [0.12, 1.91, 29.31], [-8.87, 8.4, 29.27], [-9.38, 10.53, 26.01], [-10.85, 8.05, 27.09], [-8.31, 6.66, 36.2], [-7.28, 12.09, 36.0], [-7.69, 13.72, 33.82], [-5.0, 12.64, 33.89], [-8.32, 6.66, 31.59], [-7.28, 12.09, 31.59], [-7.68, 13.62, 29.27], [-4.99, 12.49, 29.13], [-8.46, 6.63, 27.15], [-6.95, 11.63, 27.0]], "relaxed_positions_A": [[-10.89, 7.37, 7.18], [-6.53, 11.39, 7.0], [-9.44, 6.57, 7.12], [-7.98, 8.99, 7.3], [-6.53, 9.93, 7.7], [-6.53, 12.61, 8.07], [-7.98, 12.87, 9.03], [-6.53, 9.95, 9.46], [-7.98, 10.01, 10.4], [-7.98, 13.0, 10.76], [-9.44, 6.23, 11.2], [-7.98, 8.61, 11.42], [-7.98, 11.4, 11.43], [-6.53, 7.81, 11.91], [-7.98, 11.18, 13.15], [-9.43, 7.6, 13.63], [-6.53, 10.37, 13.65], [-7.98, 12.77, 13.85], [-6.53, 13.6, 14.3], [-6.53, 8.97, 14.67], [-7.98, 9.0, 15.62], [-9.43, 6.19, 16.02], [-7.98, 13.82, 16.97], [-7.98, 9.19, 17.34], [-6.53, 10.03, 17.79], [-7.98, 12.42, 17.99], [-7.98, 7.6, 18.01], [-6.53, 11.61, 18.49], [-10.89, 7.38, 19.73], [-6.54, 11.41, 20.21], [-9.44, 6.58, 20.25], [-7.98, 8.98, 20.38], [-6.53, 9.81, 20.84], [-6.54, 12.78, 21.28], [-7.99, 12.81, 22.27], [-6.53, 9.97, 22.55], [-7.97, 9.96, 23.48], [-7.98, 12.75, 24.03], [-6.53, 13.6, 24.52], [-8.02, 8.43, 24.32], [-7.99, 11.19, 24.65], [-6.56, 7.72, 25.0], [-7.98, 7.37, 7.18], [-3.63, 11.39, 7.0], [-6.53, 6.57, 7.12], [-5.08, 8.99, 7.3], [-3.63, 9.93, 7.7], [-6.53, 5.01, 8.07], [-7.98, 5.27, 9.03], [-3.63, 9.95, 9.46], [-5.08, 10.01, 10.4], [-7.98, 5.4, 10.76], [-6.53, 6.23, 11.2], [-5.08, 8.61, 11.42], [-5.08, 11.4, 11.43], [-3.63, 7.81, 11.91], [-5.08, 11.18, 13.15], [-6.53, 7.6, 13.63], [-3.63, 10.37, 13.65], [-5.08, 12.77, 13.85], [-6.53, 6.0, 14.3], [-3.63, 8.97, 14.67], [-5.08, 9.0, 15.62], [-6.53, 6.19, 16.02], [-7.98, 6.22, 16.97], [-5.08, 9.19, 17.34], [-3.63, 10.03, 17.79], [-5.08, 12.42, 17.99], [-5.08, 7.6, 18.01], [-3.63, 11.61, 18.49], [-7.98, 7.38, 19.73], [-3.63, 11.4, 20.21], [-6.53, 6.58, 20.24], [-5.07, 8.98, 20.39], [-3.62, 9.8, 20.87], [-6.54, 5.18, 21.26], [-5.08, 12.81, 22.23], [-3.62, 9.95, 22.58], [-5.09, 9.94, 23.51], [-5.08, 12.77, 23.97], [-6.54, 6.03, 24.51], [-5.1, 8.41, 24.34], [-5.08, 11.22, 24.61], [-3.65, 7.69, 25.01], [-5.08, 7.37, 7.18], [-3.63, 3.79, 7.0], [-3.63, 6.57, 7.12], [-2.18, 8.99, 7.3], [-0.73, 9.93, 7.7], [-3.63, 5.01, 8.07], [-5.08, 5.27, 9.03], [-0.73, 9.95, 9.46], [-2.18, 10.01, 10.4], [-5.08, 5.4, 10.76], [-3.63, 6.23, 11.2], [-2.18, 8.61, 11.42], [-5.08, 3.8, 11.43], [-0.73, 7.81, 11.91], [-5.08, 3.58, 13.15], [-3.63, 7.6, 13.63], [-3.63, 2.78, 13.65], [-5.08, 5.17, 13.85], [-3.63, 6.0, 14.3], [-0.73, 8.97, 14.67], [-2.18, 9.0, 15.62], [-3.63, 6.19, 16.02], [-5.08, 6.22, 16.97], [-2.18, 9.19, 17.34], [-3.63, 2.43, 17.79], [-5.08, 4.82, 17.99], [-2.18, 7.6, 18.01], [-3.63, 4.01, 18.49], [-5.08, 7.38, 19.73], [-3.63, 3.8, 20.21], [-3.63, 6.57, 20.23], [-2.17, 8.97, 20.4], [-0.73, 9.8, 20.88], [-3.63, 5.17, 21.25], [-5.08, 5.2, 22.22], [-3.62, 2.35, 22.6], [-2.17, 9.94, 23.55], [-5.1, 5.21, 23.95], [-3.62, 5.99, 24.51], [-2.17, 8.42, 24.41], [-5.1, 3.65, 24.68], [-0.73, 7.66, 25.03], [0.72, 7.37, 7.18], [-9.43, 11.39, 7.0], [2.18, 6.57, 7.12], [-10.89, 8.99, 7.3], [-9.43, 9.93, 7.7], [-9.43, 12.61, 8.07], [0.73, 5.27, 9.03], [-9.43, 9.95, 9.46], [0.73, 2.41, 10.4], [0.72, 5.4, 10.76], [2.18, 6.23, 11.2], [-10.89, 8.61, 11.42], [0.73, 3.8, 11.43], [-9.43, 7.81, 11.91], [0.73, 3.58, 13.15], [2.18, 7.6, 13.63], [-9.43, 10.37, 13.65], [0.73, 5.17, 13.85], [2.18, 6.0, 14.3], [-9.43, 8.97, 14.67], [-10.89, 9.0, 15.62], [2.18, 6.19, 16.02], [0.73, 6.22, 16.97], [-10.89, 9.19, 17.34], [-9.43, 10.03, 17.79], [0.73, 4.82, 17.99], [-10.89, 7.6, 18.01], [-9.43, 11.61, 18.49], [0.73, 7.38, 19.73], [-9.43, 11.41, 20.2], [2.18, 6.58, 20.25], [-10.89, 8.98, 20.39], [-9.43, 9.81, 20.83], [-9.42, 12.77, 21.28], [0.74, 5.19, 22.24], [-9.43, 10.0, 22.53], [0.71, 2.37, 23.44], [0.72, 5.15, 23.99], [2.16, 5.98, 24.63], [-10.9, 8.37, 24.13], [0.74, 3.58, 24.64], [-9.49, 7.7, 24.88], [-2.18, 7.37, 7.18], [-0.72, 3.79, 7.0], [-0.73, 6.57, 7.12], [0.73, 8.99, 7.3], [-0.73, 2.33, 7.7], [-0.73, 5.01, 8.07], [-2.18, 5.27, 9.03], [-0.73, 2.35, 9.46], [-2.18, 2.41, 10.4], [-2.18, 5.4, 10.76], [-0.73, 6.23, 11.2], [0.73, 8.61, 11.42], [-2.18, 3.8, 11.43], [2.18, 7.81, 11.91], [-2.18, 3.58, 13.15], [-0.73, 7.6, 13.63], [-0.73, 2.78, 13.65], [-2.18, 5.17, 13.85], [-0.73, 6.0, 14.3], [-0.73, 1.38, 14.67], [0.73, 9.0, 15.62], [-0.73, 6.19, 16.02], [-2.18, 6.22, 16.97], [-2.18, 1.59, 17.34], [-0.73, 2.43, 17.79], [-2.18, 4.82, 17.99], [0.73, 7.6, 18.01], [-0.73, 4.01, 18.49], [-2.18, 7.38, 19.73], [-0.72, 3.81, 20.2], [-0.72, 6.58, 20.24], [0.72, 8.98, 20.39], [-0.74, 2.21, 20.85], [-0.71, 5.18, 21.26], [-2.18, 5.21, 22.19], [-0.77, 2.4, 22.55], [-2.18, 2.41, 23.57], [-2.15, 5.23, 23.92], [-0.7, 6.06, 24.38], [0.75, 8.52, 24.56], [-2.17, 3.7, 24.64], [2.25, 7.72, 24.95], [-4.57, 11.0, 36.35], [-6.43, 8.83, 36.15], [-6.85, 10.46, 33.97], [-4.15, 9.37, 34.04], [-4.57, 11.0, 31.74], [-6.43, 8.83, 31.74], [-6.89, 10.44, 29.51], [-4.22, 9.59, 29.33], [-3.8, 11.06, 26.12], [-6.53, 8.66, 27.37], [0.83, 8.83, 36.35], [-1.04, 6.66, 36.15], [-1.46, 8.29, 33.97], [1.24, 7.2, 34.04], [0.82, 8.83, 31.74], [-1.04, 6.66, 31.74], [-1.44, 8.26, 29.64], [1.31, 7.27, 29.45], [0.91, 8.89, 27.01], [-0.9, 6.78, 27.4], [-3.74, 7.74, 36.35], [-5.6, 5.57, 36.15], [-6.02, 7.2, 33.97], [-3.32, 6.12, 34.04], [-3.74, 7.74, 31.74], [-5.61, 5.57, 31.74], [-6.04, 7.21, 29.62], [-3.07, 5.87, 29.34], [-3.75, 7.67, 27.55], [-5.86, 5.87, 27.33], [1.65, 5.57, 36.35], [-0.21, 3.4, 36.15], [-0.63, 5.03, 33.97], [-9.54, 11.54, 34.04], [1.65, 5.57, 31.74], [-0.21, 3.4, 31.74], [-0.42, 4.98, 29.44], [-9.45, 11.3, 28.71], [1.85, 5.87, 26.98], [-0.37, 3.69, 26.98], [-2.91, 4.49, 36.35], [-1.87, 9.92, 36.15], [-5.19, 3.95, 33.97], [-2.49, 2.86, 34.04], [-2.91, 4.49, 31.74], [-1.87, 9.91, 31.74], [-5.17, 4.01, 29.31], [-2.5, 2.99, 29.13], [-3.55, 4.15, 26.06], [-1.8, 9.6, 27.42], [-9.13, 9.91, 36.35], [-10.99, 7.75, 36.15], [0.2, 1.77, 33.97], [-8.71, 8.29, 34.04], [-9.13, 9.91, 31.74], [-11.0, 7.74, 31.74], [0.14, 1.88, 29.44], [-8.86, 8.36, 29.38], [-9.41, 10.56, 25.98], [-10.84, 8.05, 27.16], [-8.3, 6.66, 36.35], [-7.26, 12.09, 36.15], [-7.68, 13.71, 33.97], [-4.98, 12.63, 34.04], [-8.3, 6.66, 31.74], [-7.26, 12.08, 31.74], [-7.71, 13.6, 29.39], [-4.98, 12.51, 29.24], [-8.53, 6.61, 27.21], [-6.94, 11.59, 27.04]], "largest_force_eV_per_A": 0.029}, "notes_on_the_results": {"warnings": ["The slab of Si₃N₄ carries a field, by which its levels are put 0.29 eV higher at the interface than in its middle. The values are less sure for that.", "Alone, the slab of Si₃N₄ has states deep in its gap, as a face that isn't fully reconstructed does. Its bare levels, the dipole and the work may therefore be far from a real surface's, and so may the line-up where the crystals hardly bond.", "The joined cell has rearranged, moving an atom of Mg in MgAg by 1.4 Å, and another search could end elsewhere."]}, "run_times": ["structure search with the learned potential PET-MAD and D3 (280 atoms): 993 s on 16 vCPUs (AMD EPYC).", "r²SCAN+rVV10 potentials and edges of a bulk crystal in our DFT code (14 atoms): 7 s on 16 vCPUs (AMD EPYC).", "HSE06 band edges of a bulk crystal in our DFT code (14 atoms): 12 s on 16 vCPUs (AMD EPYC).", "r²SCAN+rVV10 relaxation of a slab in our DFT code, 3 runs (70 to 280 atoms): 87 to 1,183 s each on 16 vCPUs (Intel Xeon).", "r²SCAN+rVV10 single point of a slab in our DFT code (280 atoms): 393 s on 60 vCPUs (AMD EPYC).", "r²SCAN+rVV10 single point of a slab in our DFT code, 2 runs (70 to 210 atoms): 88 to 171 s each on 16 vCPUs (AMD EPYC, Intel Xeon)."]}